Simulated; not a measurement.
{"series": "Local modes of Be_Si(-2) across hosts", "what_changes": "the host", "about": "These values are gathered from the members' own records, and the series may have further members that aren't given here. A pair of members is compared in the methods that have both. The methods disagree on it if two put it in opposite orders, each by more than any stated margin, and it's otherwise too close to tell if one is within that margin. Signs are counted likewise. A percentage is null where the mean size is within the margin. Agreement between methods doesn't show that they're right.", "quantities": [{"quantity": "the harmonic wavenumber of the highest local vibrational mode of the defect's light atoms and their neighbours, in cm⁻¹", "methods_and_checks": ["Plane-wave PAW DFT in VASP, by finite displacements, in cells of 64 to 224 sites. Each method relaxes the defect itself, on one fixed lattice. A mode counts as local only outside the host's phonon bands, so a defect with none may still vibrate faster than one whose mode lies in a gap between them. Another method's value is for the mode that is highest in r²SCAN, though it may not be that method's own highest. It's r²SCAN's value times their ratio, which may be from a smaller cell or fewer k-points. A small v is a vacancy. For modes of heavier atoms, r²SCAN passed a check against 45 measured lines in semiconductors, with none in an oxide. It found no mode for one. Its harmonic values of the rest were 2.0% off on average and 9% at worst, and its changes between defects in one host were 8% off, with the right sign in 269 of the 270 that were over 3%. HSE06 was about 2% off, and PBEsol and RPBE 3 to 4% too low."], "members": [{"member": "4H-SiC", "note": "In r²SCAN it lies in the gap between the host's phonon bands, from 627 to 740 cm⁻¹. It's mostly a motion of the atoms about the light ones.", "r²SCAN": 700.0, "HSE06": 702.0, "PBEsol": 686.0, "RPBE": 693.0}, {"member": "silicon", "note": "In r²SCAN it lies 13% above the host's phonon bands. The light atom with the largest share is Be (78%), which is nearest to Si at 2.21 Å and Si at 2.21 Å.", "r²SCAN": 589.0, "HSE06": 597.0, "PBEsol": 596.0, "RPBE": 600.0}, {"member": "α-quartz SiO₂", "note": "In r²SCAN no such mode was found."}], "agreement": {"margin": 10.0, "all methods": {"on_each_member's_sign": {"agree": 2, "disagree": 0}, "on_each_pair's_order": {"agree": 1, "disagree": 0}}, "HSE06 against r²SCAN": {"on_each_member's_sign": {"agree": 2, "disagree": 0}, "on_each_pair's_order": {"agree": 1, "disagree": 0}, "mean_difference": 5.0, "mean_absolute_difference_as_percent_of_the_mean_size": 0.8, "mean_absolute_difference_in_changes_between_members_as_percent_of_their_mean_size": 5.4}, "PBEsol against r²SCAN": {"on_each_member's_sign": {"agree": 2, "disagree": 0}, "on_each_pair's_order": {"agree": 1, "disagree": 0}, "mean_difference": -3.5, "mean_absolute_difference_as_percent_of_the_mean_size": 1.6, "mean_absolute_difference_in_changes_between_members_as_percent_of_their_mean_size": 18.9}, "RPBE against r²SCAN": {"on_each_member's_sign": {"agree": 2, "disagree": 0}, "on_each_pair's_order": {"agree": 1, "disagree": 0}, "mean_difference": 2.0, "mean_absolute_difference_as_percent_of_the_mean_size": 1.4, "mean_absolute_difference_in_changes_between_members_as_percent_of_their_mean_size": 16.2}}}]}